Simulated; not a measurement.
{"material": "P-3m1 Er₂O₂Se(0001) on P4₂/mbc PdSe(100)", "family": "junctions of semiconductors and insulators", "design": {"substrate": "PdSe", "film": "Er2O2Se", "fit": 1}, "method": "One abrupt interface between two stoichiometric slabs in vacuum, at 0 K, with the film strained to the substrate. Indices are on the axes of each space group's standard setting. Each crystal was relaxed beforehand in r²SCAN+rVV10 in VASP. The learned potential PET-MAD ranked its faces and endings, and with D3 chose the arrangement, and but for magnetic metals and some other magnets set the film's thinning and inner displacements and each slab's far face, which DFT holds as they are. r²SCAN+rVV10 in our DFT code (PAW, 480 eV, dipole correction) relaxed up to 6 Å on each side of the interface, and the same atoms of each slab alone, for up to three pairs of endings. The values are those of the pair with the highest work of separation less the cost of its two cuts, which is the potential's less what the bare slabs gain in DFT. Band edges are those of the unstrained bulk crystals in HSE06, plus any spin–orbit shift from r²SCAN in VASP, lined up by the atoms' potentials in each slab's middle, and followed to the interface along any field there.", "check_against_measurements": {"summary": "The valence offsets were compared with published measurements on 103 pairs, whatever face was measured, and the conduction offsets on 40, many of them derived from measured gaps. They were 0.91 and 0.93 eV off (root mean square). Half of the valence offsets were within 0.38 eV, but 19 missed by over 1 eV, and the worst by 3.9 eV. Sorted afterwards, those with a face that is said to be made neutral by a partly filled plane, or with a warning of a field, did no better than predicting no change, and those with a gap of over 6 eV were about 1.2 eV off. The work and the dipole are unchecked. About a fifth of the library was added after this comparison: most of its magnets, ordered alloys and semimetals, every crystal of over 24 atoms, and those with Pr, Nd or a noble gas.", "properties": {"valence offset": {"bar": "missed, with a mean error in a change of 0.92 eV, against a bar of 0.35 and 1.76 for predicting no change", "least_change_taken_as_resolved": "0.95 eV"}, "conduction offset": {"bar": "missed, with a mean error in a change of 0.70 eV, against a bar of 0.35 and 1.42 for predicting no change", "least_change_taken_as_resolved": "0.95 eV"}}}, "known_limit": "Where our DFT code holds a lanthanide's 4f shell in the core, it uses pslibrary's PAW files with an added f projector. That projector was set by agreement with VASP, so a repeat in VASP isn't wholly independent.", "warnings": ["The 4f electrons of Er are held in the core, as for a trivalent atom, by pslibrary's PAW files with an added f projector that was set by agreement with VASP.", "Only those faces of PdSe that have small cells were tried, so it may have one of lower energy.", "Nothing tests how far the two crystals would react in time, or whether this interface could be grown. Other faces, endings or oxygen contents can give very different values."], "caution": "Some of these results are doubtful; see the notes after them.", "substrate": {"formula": "PdSe", "space_group": "P4_2/mbc", "lattice_lengths_A": [11.649, 11.649, 7.026], "face": "(100)", "cells_in_the_ending": 1, "outer_planes_before_relaxing": "Pd, Pd₂Se₄ at 0.7 Å, Pd₂ at 1.1 Å, Se₂ at 1.5 Å", "on_the_relaxed_bare_face": "each element's outermost atom lies at a depth of 0.0 Å for Se and 0.2 Å for Pd", "hse06_gap_eV": 0.91, "r2scan_rvv10_gap_without_spin_orbit_coupling_eV": 0.36, "spin_orbit_coupling_included": true, "bare_ionisation_energy_eV": 6.12, "bare_electron_affinity_eV": 5.21}, "film": {"formula": "Er2O2Se", "space_group": "P-3m1", "lattice_lengths_A": [3.767, 3.767, 6.712], "face": "(0001)", "cells_in_the_ending": 1, "outer_planes_before_relaxing": "O, Er at 0.6 Å, Se at 2.5 Å", "on_the_relaxed_bare_face": "each element's outermost atom lies at a depth of 0.0 Å for O, 0.6 Å for Er and 2.5 Å for Se", "note": "The lattice lengths are the unstrained crystal's, and the bare levels the strained film's.", "hse06_gap_eV": 2.97, "r2scan_rvv10_gap_without_spin_orbit_coupling_eV": 2.5, "spin_orbit_coupling_included": true, "bare_ionisation_energy_eV": 4.82, "bare_electron_affinity_eV": 1.85}, "fit": "13 cells of Er₂O₂Se(0001) on 2 of PdSe(100), with [2-750] along [01-1], in 163.7 Å² and 387 atoms; the film is strained by +3.5% and −1.0% in the plane and −0.8% along its normal", "values": {"valence_offset_eV": 0.21, "conduction_offset_eV": 2.28, "work_of_separation_J_per_m2": 0.75, "shortest_distance_across_A": 2.09, "interface_dipole_eV": -1.09, "alignment": "staggered (type II), with the lower conduction edge in PdSe and the higher valence edge in Er₂O₂Se"}, "standard_errors": {}, "definitions": {"valence_offset_eV": "The film's valence edge less the substrate's.", "conduction_offset_eV": "The film's conduction edge less the substrate's.", "work_of_separation_J_per_m2": "The energy to part the interface into two relaxed slabs, with the film still strained.", "shortest_distance_across_A": "The shortest distance between an atom of the substrate and one of the film.", "interface_dipole_eV": "How far joining raises the film's levels against the substrate's, from where a common vacuum level puts them."}, "search": ["the learned potential PET-MAD, with D3's dispersion, relaxed 32 placings of 2 pairs of endings, and has a work of separation of 0.78 J/m² for this one", "PdSe ends, before relaxing and in one cell of its face, in Pd, Pd₂Se₄ at 0.7 Å, Pd₂ at 1.1 Å, Se₂ at 1.5 Å", "Er₂O₂Se ends, before relaxing and in one cell of its face, in O, Er at 0.6 Å, Se at 2.5 Å", "the potential has no spin, and was given Y in place of Er"], "other_endings": ["in the same DFT with PdSe ending in Pd, Se₂ at 0.6 Å, Pd₂ at 1.1 Å, Pd₂Se₄ at 1.5 Å, which ranks 0.07 J/m² behind: valence offset +0.42 eV, conduction offset +2.48 eV, dipole −0.72 eV and work of separation 0.74 J/m², with a bare ionisation energy of 5.96 eV for PdSe and O–Pd nearest across (its joined cell's furthest atom, of Pd, moved 1.18 Å; less sure, for next to no gap in the joined cell and states deep in a bare slab's gap)"], "bonding": "shortest distance across 2.09 Å (O–Pd, the film's atom first); contacts within 1.17 times their covalent radii and 0.7 Å of both atoms' shortest: O–Pd 3.7 per nm² at 2.09–2.24 Å, Er–Se 5.5 per nm² at 2.86–3.56 Å, Er–Pd 1.2 per nm² at 3.46–3.69 Å", "structure": {"cell_A": [[7.026, 11.649, 0.0], [-7.026, 11.649, 0.0], [0.0, 0.0, 56.0]], "symbols": "Pd Se Se Se Se Pd Pd Pd Pd Se Se Pd Pd Se Se Pd Pd Pd Pd Se Se Se Se Pd Pd Se Se Se Se Pd Pd Pd Pd Se Se Pd Pd Se Se Pd Pd Pd Pd Se Se Se Se Pd Pd Se Se Se Se Pd Pd Pd Pd Se Se Pd Pd Se Se Pd Pd Pd Pd Se Se Se Se Pd Pd Se Se Se Se Pd Pd Pd Pd Se Se Pd Pd Se Se Pd Pd Pd Pd Se Se Se Se Pd Pd Se Se Se Se Pd Pd Pd Pd Se Se Pd Pd Se Se Pd Pd Pd Pd Se Se Se Se Pd Pd Se Se Se Se Pd Pd Pd Pd Se Se Pd Pd Se Se Pd Pd Pd Pd Se Se Se Se Pd Pd Se Se Se Se Pd Pd Pd Pd Se Se Pd Pd Se Se Pd Pd Pd Pd Se Se Se Se Pd Pd Se Se Se Se Pd Pd Pd Pd Se Se Pd Pd Se Se Pd Pd Pd Pd Se Se Se Se Pd O Er Se Er O O Er Se Er O O Er Se Er O O Er Se Er O O Er Se Er O O Er Se Er O O Er Se Er O O Er Se Er O O Er Se Er O O Er Se Er O O Er Se Er O O Er Se Er O O Er Se Er O O Er Se Er O O Er Se Er O O Er Se Er O O Er Se Er O O Er Se Er O O Er Se Er O O Er Se Er O O Er Se Er O O Er Se Er O O Er Se Er O O Er Se Er O O Er Se Er O O Er Se Er O O Er Se Er O O Er Se Er O O Er Se Er O O Er Se Er O O Er Se Er O O Er Se Er O O Er Se Er O O Er Se Er O O Er Se Er O O Er Se Er O O Er Se Er O O Er Se Er O O Er Se Er O", "substrate_atoms": 192, "positions_from_the_learned_potential_A": [[0.0, 2.46, 7.21], [1.67, 4.37, 7.03], [-1.66, 16.02, 7.03], [5.42, 9.22, 7.29], [1.61, 9.21, 7.29], [-1.47, 18.46, 7.62], [1.48, 6.81, 7.62], [3.51, 10.69, 7.75], [-3.51, 14.55, 7.72], [-5.12, 12.74, 8.07], [-1.9, 12.73, 8.07], [0.01, 4.52, 8.92], [0.0, 9.86, 9.06], [1.95, 7.1, 9.94], [-1.95, 18.75, 9.94], [3.51, 9.01, 10.19], [-3.51, 16.94, 10.46], [-5.3, 12.95, 10.52], [-1.73, 12.95, 10.52], [-1.61, 15.41, 10.62], [1.61, 3.76, 10.62], [5.32, 10.52, 10.71], [1.7, 10.52, 10.71], [-0.0, 7.31, 11.39], [-0.0, 4.31, 12.38], [-5.27, 12.77, 12.98], [-1.76, 12.77, 12.98], [1.58, 7.89, 13.13], [-1.58, 19.54, 13.13], [5.27, 10.33, 13.17], [1.76, 10.33, 13.17], [3.51, 6.35, 13.37], [-3.51, 14.35, 13.51], [-1.93, 16.19, 13.92], [1.93, 4.54, 13.92], [0.0, 1.66, 14.55], [-0.0, 7.48, 14.98], [5.09, 10.37, 15.61], [1.93, 10.37, 15.61], [3.51, 8.52, 16.02], [-3.51, 12.17, 16.16], [1.76, 4.51, 16.36], [-1.76, 16.16, 16.36], [-5.44, 13.71, 16.4], [-1.58, 13.71, 16.4], [-1.76, 18.6, 16.55], [1.76, 6.95, 16.55], [0.0, 10.14, 17.15], [-0.0, 1.51, 18.2], [1.76, 4.7, 18.8], [-1.76, 16.35, 18.8], [5.44, 9.59, 18.96], [1.58, 9.59, 18.96], [-1.76, 18.79, 18.99], [1.76, 7.14, 18.99], [3.51, 11.12, 19.19], [-3.51, 14.78, 19.34], [-5.09, 12.93, 19.74], [-1.93, 12.93, 19.74], [0.0, 4.16, 20.38], [0.0, 9.99, 20.8], [1.93, 7.1, 21.44], [-1.93, 18.75, 21.44], [3.51, 8.95, 21.84], [-3.51, 16.95, 21.99], [-5.27, 12.96, 22.19], [-1.76, 12.96, 22.19], [-1.58, 15.41, 22.22], [1.58, 3.76, 22.22], [5.27, 10.52, 22.38], [1.76, 10.52, 22.38], [0.0, 7.34, 22.98], [0.0, 4.28, 24.08], [-5.22, 12.76, 24.63], [-1.79, 12.76, 24.61], [1.54, 7.87, 24.78], [-1.69, 19.55, 24.62], [5.32, 10.32, 24.79], [1.74, 10.31, 24.79], [3.48, 6.35, 25.02], [-3.5, 14.34, 25.24], [-1.91, 16.21, 25.66], [1.94, 4.55, 25.63], [0.11, 1.7, 26.25], [-0.12, 7.37, 26.5], [5.18, 10.25, 27.21], [1.89, 10.43, 27.21], [3.4, 8.57, 27.52], [-3.51, 12.25, 27.67], [1.98, 4.69, 28.05], [-1.52, 16.38, 28.12], [-5.26, 13.92, 28.02], [-1.52, 13.79, 27.95], [-1.78, 18.77, 28.01], [1.6, 7.08, 28.12], [-0.05, 11.69, 28.22], [0.0, 14.11, 7.21], [1.67, 16.02, 7.03], [-1.66, 4.37, 7.03], [-1.61, 9.22, 7.29], [-5.41, 9.21, 7.29], [-1.47, 6.81, 7.62], [1.48, 18.45, 7.62], [-3.51, 10.69, 7.75], [3.52, 14.55, 7.72], [1.91, 12.74, 8.07], [5.13, 12.73, 8.07], [0.01, 16.17, 8.92], [0.0, 21.51, 9.06], [1.95, 18.75, 9.94], [-1.95, 7.1, 9.94], [-3.51, 9.01, 10.19], [3.51, 16.94, 10.46], [1.73, 12.95, 10.52], [5.3, 12.95, 10.52], [-1.61, 3.76, 10.62], [1.61, 15.4, 10.62], [-1.7, 10.52, 10.71], [-5.33, 10.52, 10.71], [-0.0, 18.96, 11.39], [0.0, 15.96, 12.38], [1.76, 12.77, 12.98], [5.27, 12.77, 12.98], [1.58, 19.54, 13.13], [-1.58, 7.89, 13.13], [-1.76, 10.33, 13.17], [-5.27, 10.33, 13.17], [-3.51, 6.35, 13.37], [3.51, 14.35, 13.51], [-1.93, 4.54, 13.92], [1.93, 16.19, 13.92], [-0.0, 13.31, 14.55], [0.0, 19.13, 14.98], [-1.93, 10.37, 15.61], [-5.09, 10.37, 15.61], [-3.51, 8.52, 16.02], [3.51, 12.17, 16.16], [1.76, 16.16, 16.36], [-1.76, 4.51, 16.36], [1.58, 13.71, 16.4], [5.44, 13.71, 16.4], [-1.76, 6.95, 16.55], [1.76, 18.6, 16.55], [0.0, 21.78, 17.15], [0.0, 13.16, 18.2], [1.76, 16.35, 18.8], [-1.76, 4.7, 18.8], [-1.58, 9.59, 18.96], [-5.44, 9.59, 18.96], [-1.76, 7.14, 18.99], [1.76, 18.79, 18.99], [-3.51, 11.12, 19.19], [3.51, 14.78, 19.34], [1.93, 12.93, 19.74], [5.09, 12.93, 19.74], [0.0, 15.81, 20.38], [0.0, 21.64, 20.8], [1.93, 18.75, 21.44], [-1.93, 7.1, 21.44], [-3.51, 8.95, 21.84], [3.51, 16.95, 21.99], [1.76, 12.96, 22.19], [5.27, 12.96, 22.19], [-1.58, 3.76, 22.22], [1.58, 15.41, 22.22], [-1.76, 10.52, 22.38], [-5.27, 10.52, 22.38], [0.0, 18.99, 22.98], [-0.0, 15.91, 24.09], [1.82, 12.73, 24.57], [5.38, 12.77, 24.65], [1.67, 19.51, 24.69], [-1.67, 7.86, 24.7], [-1.84, 10.31, 24.82], [-5.19, 10.31, 24.83], [-3.52, 6.27, 25.05], [3.56, 14.27, 25.22], [-1.92, 4.47, 25.64], [1.93, 16.11, 25.66], [0.04, 13.36, 26.06], [-0.04, 18.93, 26.3], [-2.01, 10.32, 27.3], [-5.1, 10.33, 27.31], [-3.6, 8.4, 27.7], [3.65, 12.12, 27.56], [1.66, 15.91, 28.11], [-1.92, 4.31, 28.07], [1.7, 13.5, 27.9], [5.57, 13.55, 28.12], [-1.88, 6.75, 28.09], [1.54, 18.48, 28.1], [-0.0, 20.61, 28.35], [-2.9, 16.04, 48.97], [1.97, 4.98, 48.41], [3.58, 6.47, 46.41], [-2.91, 16.03, 44.42], [1.98, 4.96, 43.84], [-2.92, 16.05, 42.16], [1.96, 4.98, 41.62], [3.58, 6.47, 39.67], [-2.9, 16.03, 37.73], [1.98, 4.96, 37.18], [-2.92, 16.05, 35.5], [1.96, 4.97, 34.92], [3.59, 6.44, 32.91], [-2.94, 15.94, 30.97], [1.98, 4.84, 30.25], [-0.2, 13.35, 48.97], [-2.36, 13.94, 48.41], [-0.74, 15.43, 46.41], [-0.21, 13.34, 44.42], [-2.35, 13.92, 43.84], [-0.22, 13.36, 42.16], [-2.36, 13.94, 41.62], [-0.74, 15.43, 39.67], [-0.2, 13.34, 37.73], [-2.35, 13.92, 37.18], [-0.22, 13.36, 35.5], [-2.36, 13.94, 34.91], [-0.71, 15.43, 32.95], [-0.25, 13.41, 30.86], [-2.42, 13.88, 30.6], [2.5, 10.66, 48.97], [0.34, 11.25, 48.41], [1.96, 12.75, 46.41], [2.5, 10.65, 44.42], [0.35, 11.23, 43.84], [2.49, 10.67, 42.16], [0.34, 11.25, 41.62], [1.96, 12.74, 39.67], [2.5, 10.65, 37.73], [0.35, 11.23, 37.18], [2.49, 10.67, 35.5], [0.33, 11.25, 34.92], [1.92, 12.8, 32.88], [2.49, 10.66, 30.99], [0.31, 11.26, 30.42], [-3.98, 12.46, 48.97], [-6.14, 13.04, 48.41], [-4.52, 14.54, 46.41], [-3.99, 12.45, 44.42], [-6.13, 13.02, 43.84], [-4.0, 12.47, 42.16], [-6.14, 13.04, 41.62], [-4.53, 14.54, 39.67], [-3.99, 12.45, 37.73], [-6.13, 13.02, 37.18], [-4.0, 12.47, 35.5], [-6.14, 13.04, 34.91], [-4.58, 14.53, 32.95], [-4.03, 12.39, 30.96], [-6.18, 12.9, 30.61], [-1.28, 9.77, 48.97], [-3.44, 10.35, 48.41], [-1.82, 11.85, 46.41], [-1.29, 9.76, 44.42], [-3.43, 10.34, 43.84], [-1.3, 9.78, 42.16], [-3.44, 10.35, 41.62], [-1.82, 11.85, 39.67], [-1.28, 9.76, 37.73], [-3.43, 10.34, 37.18], [-1.3, 9.78, 35.5], [-3.44, 10.36, 34.92], [-1.8, 11.86, 32.96], [-1.31, 9.8, 30.99], [-3.44, 10.32, 30.48], [1.42, 7.08, 48.97], [-0.74, 7.67, 48.41], [0.88, 9.16, 46.41], [1.41, 7.07, 44.42], [-0.73, 7.65, 43.84], [1.4, 7.09, 42.16], [-0.74, 7.67, 41.62], [0.88, 9.16, 39.67], [1.42, 7.07, 37.73], [-0.73, 7.65, 37.18], [1.4, 7.09, 35.5], [-0.74, 7.67, 34.91], [0.9, 9.18, 32.98], [1.42, 7.11, 30.96], [-0.66, 7.78, 30.62], [-5.07, 8.87, 48.97], [-0.2, 21.11, 48.41], [-5.61, 10.95, 46.41], [-5.07, 8.86, 44.42], [-0.19, 21.09, 43.84], [-5.08, 8.88, 42.16], [-0.2, 21.11, 41.62], [-5.61, 10.95, 39.67], [-5.07, 8.86, 37.73], [-0.19, 21.09, 37.18], [-5.08, 8.88, 35.5], [-0.2, 21.11, 34.92], [-5.62, 10.92, 32.98], [-5.02, 8.87, 30.95], [-0.23, 21.11, 30.47], [-2.36, 6.18, 48.97], [2.51, 18.42, 48.41], [-2.9, 8.27, 46.41], [-2.37, 6.17, 44.42], [2.52, 18.4, 43.84], [-2.38, 6.19, 42.16], [2.5, 18.42, 41.62], [-2.9, 8.26, 39.67], [-2.36, 6.17, 37.73], [2.52, 18.4, 37.18], [-2.38, 6.19, 35.5], [2.51, 18.42, 34.92], [-2.89, 8.28, 33.0], [-2.28, 6.26, 30.96], [2.63, 18.45, 30.66], [0.34, 3.5, 48.97], [-1.82, 4.08, 48.41], [-0.2, 5.58, 46.41], [0.33, 3.49, 44.42], [-1.81, 4.06, 43.84], [0.32, 3.5, 42.16], [-1.82, 4.08, 41.62], [-0.2, 5.58, 39.67], [0.34, 3.49, 37.73], [-1.81, 4.06, 37.18], [0.32, 3.5, 35.5], [-1.82, 4.08, 34.91], [-0.17, 5.51, 32.89], [0.33, 3.37, 30.75], [-1.83, 4.13, 30.26], [0.88, 16.94, 48.97], [-1.28, 17.52, 48.41], [0.34, 19.02, 46.41], [0.87, 16.93, 44.42], [-1.27, 17.5, 43.84], [0.86, 16.95, 42.16], [-1.28, 17.52, 41.62], [0.34, 19.02, 39.67], [0.88, 16.93, 37.73], [-1.27, 17.5, 37.18], [0.86, 16.95, 35.5], [-1.28, 17.52, 34.92], [0.29, 19.04, 32.93], [0.93, 17.02, 31.0], [-1.26, 17.25, 30.35], [3.58, 14.25, 48.97], [1.43, 14.83, 48.41], [3.04, 16.33, 46.41], [3.58, 14.24, 44.42], [1.43, 14.82, 43.84], [3.57, 14.26, 42.16], [1.42, 14.83, 41.62], [3.04, 16.33, 39.67], [3.58, 14.24, 37.73], [1.43, 14.82, 37.18], [3.57, 14.26, 35.5], [1.42, 14.84, 34.92], [3.07, 16.3, 32.94], [3.58, 14.26, 30.85], [1.48, 15.05, 30.3], [6.28, 11.56, 48.97], [4.13, 12.15, 48.41], [5.74, 13.64, 46.41], [6.28, 11.55, 44.42], [4.14, 12.13, 43.84], [6.27, 11.57, 42.16], [4.12, 12.15, 41.62], [5.74, 13.64, 39.67], [6.28, 11.55, 37.73], [4.14, 12.13, 37.18], [6.27, 11.57, 35.5], [4.12, 12.15, 34.91], [5.7, 13.68, 32.9], [6.2, 11.56, 30.97], [4.04, 12.12, 30.49], [-1.82, 19.63, 48.97], [3.05, 8.56, 48.41], [4.66, 10.06, 46.41], [-1.83, 19.61, 44.42], [3.06, 8.54, 43.84], [-1.84, 19.63, 42.16], [3.04, 8.56, 41.62], [4.66, 10.06, 39.67], [-1.82, 19.62, 37.73], [3.06, 8.54, 37.18], [-1.84, 19.63, 35.5], [3.04, 8.56, 34.92], [4.66, 10.03, 32.96], [-1.86, 19.56, 30.9], [3.09, 8.58, 30.52]], "relaxed_positions_A": [[0.0, 2.46, 7.21], [1.67, 4.37, 7.03], [-1.66, 16.02, 7.03], [5.42, 9.22, 7.29], [1.61, 9.21, 7.29], [-1.47, 18.46, 7.62], [1.48, 6.81, 7.62], [3.51, 10.69, 7.75], [-3.51, 14.55, 7.72], [-5.12, 12.74, 8.07], [-1.9, 12.73, 8.07], [0.01, 4.52, 8.92], [0.0, 9.86, 9.06], [1.95, 7.1, 9.94], [-1.95, 18.75, 9.94], [3.51, 9.01, 10.19], [-3.51, 16.94, 10.46], [-5.3, 12.95, 10.52], [-1.73, 12.95, 10.52], [-1.61, 15.41, 10.62], [1.61, 3.76, 10.62], [5.32, 10.52, 10.71], [1.7, 10.52, 10.71], [-0.0, 7.31, 11.39], [0.0, 4.31, 12.38], [-5.27, 12.77, 12.98], [-1.76, 12.77, 12.98], [1.58, 7.89, 13.13], [-1.58, 19.54, 13.13], [5.27, 10.33, 13.17], [1.76, 10.33, 13.17], [3.51, 6.35, 13.37], [-3.51, 14.35, 13.51], [-1.93, 16.19, 13.92], [1.93, 4.54, 13.92], [0.0, 1.66, 14.55], [0.0, 7.48, 14.98], [5.09, 10.37, 15.61], [1.93, 10.37, 15.61], [3.51, 8.52, 16.02], [-3.51, 12.17, 16.16], [1.76, 4.51, 16.36], [-1.76, 16.16, 16.36], [-5.44, 13.71, 16.4], [-1.58, 13.71, 16.4], [-1.76, 18.6, 16.55], [1.76, 6.95, 16.55], [0.0, 10.14, 17.15], [0.0, 1.51, 18.2], [1.76, 4.7, 18.8], [-1.76, 16.35, 18.8], [5.44, 9.59, 18.96], [1.58, 9.59, 18.96], [-1.76, 18.79, 18.99], [1.76, 7.14, 18.99], [3.51, 11.12, 19.19], [-3.51, 14.78, 19.34], [-5.09, 12.93, 19.74], [-1.93, 12.93, 19.74], [0.0, 4.16, 20.38], [0.0, 9.99, 20.8], [1.93, 7.1, 21.44], [-1.93, 18.75, 21.44], [3.51, 8.95, 21.84], [-3.51, 16.95, 21.99], [-5.27, 12.96, 22.19], [-1.76, 12.96, 22.19], [-1.58, 15.41, 22.22], [1.58, 3.76, 22.22], [5.27, 10.52, 22.38], [1.76, 10.52, 22.38], [0.0, 7.34, 22.98], [-0.0, 4.28, 24.08], [-5.23, 12.72, 24.62], [-1.78, 12.74, 24.61], [1.58, 7.85, 24.77], [-1.65, 19.49, 24.72], [5.3, 10.27, 24.81], [1.81, 10.29, 24.79], [3.49, 6.3, 25.05], [-3.51, 14.31, 25.28], [-1.9, 16.17, 25.65], [1.93, 4.53, 25.64], [0.1, 1.65, 26.25], [-0.07, 7.37, 26.51], [5.2, 10.15, 27.25], [2.02, 10.29, 27.22], [3.5, 8.41, 27.69], [-3.49, 12.14, 27.61], [1.92, 4.59, 28.07], [-1.36, 16.13, 28.05], [-5.2, 13.8, 27.92], [-1.5, 13.61, 27.92], [-1.74, 18.55, 28.4], [1.62, 6.97, 28.18], [0.06, 11.59, 28.19], [0.0, 14.11, 7.21], [1.67, 16.02, 7.03], [-1.66, 4.37, 7.03], [-1.61, 9.22, 7.29], [-5.41, 9.21, 7.29], [-1.47, 6.81, 7.62], [1.48, 18.45, 7.62], [-3.51, 10.69, 7.75], [3.52, 14.55, 7.72], [1.91, 12.74, 8.07], [5.13, 12.73, 8.07], [0.01, 16.17, 8.92], [0.0, 21.51, 9.06], [1.95, 18.75, 9.94], [-1.95, 7.1, 9.94], [-3.51, 9.01, 10.19], [3.51, 16.94, 10.46], [1.73, 12.95, 10.52], [5.3, 12.95, 10.52], [-1.61, 3.76, 10.62], [1.61, 15.4, 10.62], [-1.7, 10.52, 10.71], [-5.33, 10.52, 10.71], [-0.0, 18.96, 11.39], [0.0, 15.96, 12.38], [1.76, 12.77, 12.98], [5.27, 12.77, 12.98], [1.58, 19.54, 13.13], [-1.58, 7.89, 13.13], [-1.76, 10.33, 13.17], [-5.27, 10.33, 13.17], [-3.51, 6.35, 13.37], [3.51, 14.35, 13.51], [-1.93, 4.54, 13.92], [1.93, 16.19, 13.92], [0.0, 13.31, 14.55], [0.0, 19.13, 14.98], [-1.93, 10.37, 15.61], [-5.09, 10.37, 15.61], [-3.51, 8.52, 16.02], [3.51, 12.17, 16.16], [1.76, 16.16, 16.36], [-1.76, 4.51, 16.36], [1.58, 13.71, 16.4], [5.44, 13.71, 16.4], [-1.76, 6.95, 16.55], [1.76, 18.6, 16.55], [0.0, 21.78, 17.15], [0.0, 13.16, 18.2], [1.76, 16.35, 18.8], [-1.76, 4.7, 18.8], [-1.58, 9.59, 18.96], [-5.44, 9.59, 18.96], [-1.76, 7.14, 18.99], [1.76, 18.79, 18.99], [-3.51, 11.12, 19.19], [3.51, 14.78, 19.34], [1.93, 12.93, 19.74], [5.09, 12.93, 19.74], [0.0, 15.81, 20.38], [0.0, 21.64, 20.8], [1.93, 18.75, 21.44], [-1.93, 7.1, 21.44], [-3.51, 8.95, 21.84], [3.51, 16.95, 21.99], [1.76, 12.96, 22.19], [5.27, 12.96, 22.19], [-1.58, 3.76, 22.22], [1.58, 15.41, 22.22], [-1.76, 10.52, 22.38], [-5.27, 10.52, 22.38], [0.0, 18.99, 22.98], [-0.0, 15.91, 24.07], [1.86, 12.71, 24.57], [5.35, 12.74, 24.66], [1.59, 19.44, 24.77], [-1.65, 7.83, 24.72], [-1.8, 10.28, 24.82], [-5.27, 10.25, 24.83], [-3.52, 6.26, 25.07], [3.56, 14.28, 25.24], [-1.92, 4.46, 25.67], [1.93, 16.1, 25.66], [0.07, 13.3, 26.07], [-0.06, 18.78, 26.47], [-1.95, 10.23, 27.29], [-5.1, 10.24, 27.3], [-3.55, 8.35, 27.66], [3.7, 12.03, 27.66], [1.77, 15.87, 28.11], [-1.85, 4.33, 28.09], [1.76, 13.46, 27.89], [5.6, 13.55, 28.16], [-1.8, 6.75, 28.13], [1.62, 18.43, 28.15], [0.03, 20.49, 28.45], [-2.89, 16.27, 48.85], [1.98, 5.21, 48.29], [3.59, 6.71, 46.29], [-2.9, 16.26, 44.3], [1.98, 5.19, 43.72], [-2.91, 16.28, 42.04], [1.97, 5.21, 41.5], [3.59, 6.7, 39.55], [-2.9, 16.26, 37.61], [1.98, 5.19, 37.06], [-2.91, 16.28, 35.38], [1.97, 5.2, 34.84], [3.63, 6.67, 32.74], [-2.9, 16.0, 30.92], [2.05, 4.8, 30.19], [-0.19, 13.58, 48.85], [-2.35, 14.17, 48.29], [-0.73, 15.67, 46.29], [-0.2, 13.57, 44.3], [-2.34, 14.15, 43.72], [-0.21, 13.59, 42.04], [-2.35, 14.17, 41.5], [-0.73, 15.66, 39.55], [-0.19, 13.57, 37.61], [-2.34, 14.15, 37.06], [-0.21, 13.59, 35.38], [-2.35, 14.17, 34.84], [-0.7, 15.67, 32.93], [-0.33, 13.81, 30.75], [-2.51, 13.95, 30.54], [2.51, 10.9, 48.85], [0.35, 11.48, 48.29], [1.97, 12.98, 46.29], [2.5, 10.89, 44.3], [0.36, 11.46, 43.72], [2.49, 10.9, 42.04], [0.35, 11.48, 41.5], [1.97, 12.98, 39.55], [2.51, 10.89, 37.61], [0.36, 11.46, 37.06], [2.49, 10.9, 35.38], [0.33, 11.5, 34.84], [1.91, 13.06, 32.86], [2.4, 11.03, 30.97], [0.25, 11.56, 30.42], [-3.98, 12.69, 48.85], [-6.13, 13.27, 48.29], [-4.52, 14.77, 46.29], [-3.98, 12.68, 44.3], [-6.12, 13.26, 43.72], [-3.99, 12.7, 42.04], [-6.14, 13.27, 41.5], [-4.52, 14.77, 39.55], [-3.98, 12.68, 37.61], [-6.12, 13.26, 37.06], [-3.99, 12.7, 35.38], [-6.13, 13.27, 34.84], [-4.54, 14.75, 32.93], [-4.07, 12.55, 31.0], [-6.15, 13.19, 30.57], [-1.27, 10.0, 48.85], [-3.43, 10.59, 48.29], [-1.81, 12.08, 46.29], [-1.28, 9.99, 44.3], [-3.42, 10.57, 43.72], [-1.29, 10.01, 42.04], [-3.43, 10.59, 41.5], [-1.81, 12.08, 39.55], [-1.27, 9.99, 37.61], [-3.42, 10.57, 37.06], [-1.29, 10.01, 35.38], [-3.43, 10.6, 34.84], [-1.81, 12.1, 32.92], [-1.34, 10.07, 30.99], [-3.47, 10.51, 30.47], [1.43, 7.31, 48.85], [-0.73, 7.9, 48.29], [0.89, 9.39, 46.29], [1.42, 7.3, 44.3], [-0.72, 7.88, 43.72], [1.41, 7.32, 42.04], [-0.73, 7.9, 41.5], [0.89, 9.39, 39.55], [1.43, 7.3, 37.61], [-0.72, 7.88, 37.06], [1.41, 7.32, 35.38], [-0.74, 7.91, 34.84], [0.9, 9.45, 32.94], [1.39, 7.48, 30.98], [-0.66, 8.06, 30.59], [-5.06, 9.1, 48.85], [-0.19, 21.34, 48.29], [-5.6, 11.19, 46.29], [-5.06, 9.09, 44.3], [-0.18, 21.32, 43.72], [-5.07, 9.11, 42.04], [-0.19, 21.34, 41.5], [-5.6, 11.18, 39.55], [-5.06, 9.09, 37.61], [-0.18, 21.32, 37.06], [-5.07, 9.11, 35.38], [-0.2, 21.34, 34.84], [-5.64, 11.13, 32.93], [-5.02, 9.06, 30.97], [-0.26, 21.44, 30.41], [-2.35, 6.42, 48.85], [2.52, 18.65, 48.29], [-2.89, 8.5, 46.29], [-2.36, 6.41, 44.3], [2.52, 18.63, 43.72], [-2.37, 6.42, 42.04], [2.51, 18.65, 41.5], [-2.9, 8.49, 39.55], [-2.36, 6.41, 37.61], [2.52, 18.63, 37.06], [-2.37, 6.42, 35.38], [2.51, 18.65, 34.84], [-2.89, 8.51, 32.95], [-2.24, 6.49, 30.95], [2.68, 18.66, 30.61], [0.35, 3.73, 48.85], [-1.81, 4.31, 48.29], [-0.19, 5.81, 46.29], [0.34, 3.72, 44.3], [-1.8, 4.29, 43.72], [0.33, 3.74, 42.04], [-1.81, 4.31, 41.5], [-0.19, 5.81, 39.55], [0.35, 3.72, 37.61], [-1.8, 4.29, 37.06], [0.33, 3.74, 35.38], [-1.81, 4.32, 34.84], [-0.13, 5.79, 32.85], [0.37, 3.62, 30.9], [-1.75, 4.32, 30.29], [0.89, 17.17, 48.85], [-1.27, 17.75, 48.29], [0.35, 19.25, 46.29], [0.88, 17.16, 44.3], [-1.26, 17.74, 43.72], [0.87, 17.18, 42.04], [-1.27, 17.75, 41.5], [0.35, 19.25, 39.55], [0.89, 17.16, 37.61], [-1.26, 17.74, 37.06], [0.87, 17.18, 35.38], [-1.27, 17.75, 34.84], [0.24, 19.22, 32.78], [1.05, 17.11, 30.93], [-0.86, 16.13, 30.08], [3.59, 14.48, 48.85], [1.43, 15.07, 48.29], [3.05, 16.56, 46.29], [3.59, 14.47, 44.3], [1.44, 15.05, 43.72], [3.58, 14.49, 42.04], [1.43, 15.07, 41.5], [3.05, 16.56, 39.55], [3.59, 14.47, 37.61], [1.44, 15.05, 37.06], [3.58, 14.49, 35.38], [1.42, 15.07, 34.84], [3.1, 16.55, 32.91], [3.7, 14.48, 30.93], [1.77, 15.22, 30.24], [6.29, 11.79, 48.85], [4.14, 12.38, 48.29], [5.75, 13.87, 46.29], [6.29, 11.78, 44.3], [4.15, 12.36, 43.72], [6.28, 11.8, 42.04], [4.13, 12.38, 41.5], [5.75, 13.87, 39.55], [6.29, 11.78, 37.61], [4.15, 12.36, 37.06], [6.28, 11.8, 35.38], [4.11, 12.4, 34.85], [5.75, 13.88, 32.91], [6.22, 11.87, 30.9], [4.06, 12.36, 30.51], [-1.81, 19.86, 48.85], [3.06, 8.79, 48.29], [4.67, 10.29, 46.29], [-1.82, 19.85, 44.3], [3.07, 8.78, 43.72], [-1.83, 19.87, 42.04], [3.05, 8.79, 41.5], [4.67, 10.29, 39.55], [-1.81, 19.85, 37.61], [3.07, 8.78, 37.06], [-1.83, 19.87, 35.38], [3.04, 8.8, 34.84], [4.65, 10.35, 32.93], [-1.99, 20.15, 30.98], [2.98, 8.99, 30.5]], "largest_force_eV_per_A": 0.074}, "notes_on_the_results": {"warnings": ["The joined cell has next to no gap in r²SCAN, so the offsets depend on how the states there are filled.", "The joined cell has rearranged, moving an atom of Pd in PdSe by 1.6 Å and an atom of O in Er₂O₂Se by 1.7 Å, and another search could end elsewhere."]}, "run_times": ["structure search with the learned potential PET-MAD and D3 (387 atoms): 824 s on 16 vCPUs (AMD EPYC).", "r²SCAN+rVV10 potentials and edges of a bulk crystal in our DFT code, 2 runs (5 to 48 atoms): 4 to 15 s each on 16 vCPUs (AMD EPYC).", "HSE06 band edges of a bulk crystal in our DFT code (48 atoms): 32 s on 60 vCPUs (AMD EPYC).", "HSE06 band edges of a bulk crystal in our DFT code (5 atoms): 28 s on 16 vCPUs (AMD EPYC).", "r²SCAN+rVV10 relaxation of a slab in our DFT code, 4 runs (387 atoms): 2,681 to 4,462 s each on 60 vCPUs (AMD EPYC, Intel Xeon).", "r²SCAN+rVV10 single point of a slab in our DFT code, 2 runs (387 atoms): 1,221 to 1,919 s each on 60 vCPUs (Intel Xeon).", "r²SCAN+rVV10 relaxation of a slab in our DFT code, 3 runs (192 to 195 atoms): 680 to 1,602 s each on 16 vCPUs (Intel Xeon).", "r²SCAN+rVV10 single point of a slab in our DFT code, 3 runs (192 to 195 atoms): 352 to 558 s each on 16 vCPUs (Intel Xeon)."]}